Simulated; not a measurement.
{"material": "P6₃/mmc K₃Bi(0001) on F-43m BP(111)B", "family": "junctions of semiconductors and insulators", "design": {"substrate": "BP", "film": "K3Bi", "fit": 1}, "method": "One abrupt interface between two stoichiometric slabs in vacuum, at 0 K, with the film strained to the substrate. Indices are on the axes of each space group's standard setting. Each crystal was relaxed beforehand in r²SCAN+rVV10 in VASP. The learned potential PET-MAD ranked its faces and endings, and with D3 chose the arrangement, and but for magnetic metals and some other magnets set the film's thinning and inner displacements and each slab's far face, which DFT holds as they are. r²SCAN+rVV10 in our DFT code (PAW, 480 eV, dipole correction) relaxed up to 6 Å on each side of the interface, and the same atoms of each slab alone, for up to three pairs of endings. The values are those of the pair with the highest work of separation less the cost of its two cuts, which is the potential's less what the bare slabs gain in DFT. Band edges are those of the unstrained bulk crystals in HSE06, plus any spin–orbit shift, lined up by the atoms' potentials in each slab's middle, and followed to the interface along any field there. The spin–orbit shifts of K₃Bi are HSE06's own, on that build. They're how far the whole zone's edges move, against the mean potential, when the coupling is turned on.", "check_against_measurements": {"summary": "The valence offsets were compared with published measurements on 103 pairs, whatever face was measured, and the conduction offsets on 40, many of them derived from measured gaps. They were 0.91 and 0.93 eV off (root mean square). Half of the valence offsets were within 0.38 eV, but 19 missed by over 1 eV, and the worst by 3.9 eV. Sorted afterwards, those with a face that is said to be made neutral by a partly filled plane, or with a warning of a field, did no better than predicting no change, and those with a gap of over 6 eV were about 1.2 eV off. The work and the dipole are unchecked. About a fifth of the library was added after this comparison: most of its magnets, ordered alloys and semimetals, every crystal of over 24 atoms, and those with Pr, Nd or a noble gas.", "properties": {"valence offset": {"bar": "missed, with a mean error in a change of 0.92 eV, against a bar of 0.35 and 1.76 for predicting no change", "least_change_taken_as_resolved": "0.95 eV"}, "conduction offset": {"bar": "missed, with a mean error in a change of 0.70 eV, against a bar of 0.35 and 1.42 for predicting no change", "least_change_taken_as_resolved": "0.95 eV"}}}, "known_limit": "Our DFT code often warns that a k-mesh, which is shifted off Γ, lacks the crystal's symmetry. For 107 bulk crystals with that warning, the HSE06 gaps were within 0.1 eV of VASP's. Its effect on the slabs is untested.", "warnings": ["Nothing tests how far the two crystals would react in time, or whether this interface could be grown. Other faces, endings or oxygen contents can give very different values."], "caution": "Some of these results are doubtful; see the notes after them.", "substrate": {"formula": "BP", "space_group": "F-43m", "lattice_lengths_A": [4.527, 4.527, 4.527], "face": "(111)B", "cells_in_the_ending": 4, "outer_planes_before_relaxing": "P₃, B₄ at 0.7 Å, P₄ at 2.6 Å", "on_the_relaxed_bare_face": "each element's outermost atom lies at a depth of 0.0 Å for P and 0.8 Å for B", "hse06_gap_eV": 1.95, "r2scan_rvv10_gap_without_spin_orbit_coupling_eV": 1.38, "spin_orbit_coupling_included": false, "bare_ionisation_energy_eV": 6.45, "bare_electron_affinity_eV": 4.5}, "film": {"formula": "K3Bi", "space_group": "P6_3/mmc", "lattice_lengths_A": [6.129, 6.129, 10.856], "face": "(0001)", "cells_in_the_ending": 1, "outer_planes_before_relaxing": "K, KBi at 1.8 Å", "on_the_relaxed_bare_face": "each element's outermost atom lies at a depth of 0.0 Å for K and 1.7 Å for Bi", "note": "The lattice lengths are the unstrained crystal's, and the bare levels the strained film's.", "hse06_gap_eV": 0.06, "r2scan_rvv10_gap_without_spin_orbit_coupling_eV": 0.44, "spin_orbit_coupling_included": true, "bare_ionisation_energy_eV": 2.45, "bare_electron_affinity_eV": 2.39}, "fit": "1 cell of K₃Bi(0001) on 4 of BP(111)B, with [1-210] along [10-1], in 35.5 Å² and 92 atoms; the film is strained by +4.5% and +4.5% in the plane and −1.3% along its normal", "values": {"valence_offset_eV": 0.3, "conduction_offset_eV": -1.58, "work_of_separation_J_per_m2": 1.71, "shortest_distance_across_A": 2.64, "interface_dipole_eV": -3.69, "alignment": "straddling (type I), with the lower conduction edge in K₃Bi and the higher valence edge in K₃Bi"}, "standard_errors": {}, "definitions": {"valence_offset_eV": "The film's valence edge less the substrate's.", "conduction_offset_eV": "The film's conduction edge less the substrate's.", "work_of_separation_J_per_m2": "The energy to part the interface into two relaxed slabs, with the film still strained.", "shortest_distance_across_A": "The shortest distance between an atom of the substrate and one of the film.", "interface_dipole_eV": "How far joining raises the film's levels against the substrate's, from where a common vacuum level puts them."}, "search": ["the learned potential PET-MAD, with D3's dispersion, relaxed 32 placings of 2 pairs of endings, and has a work of separation of 1.66 J/m² for this one", "BP(111)B is made neutral by a partly filled outer plane, and ends, before relaxing and in 4 cells of its face, in P₃, B₄ at 0.7 Å, P₄ at 2.6 Å", "K₃Bi ends, before relaxing and in one cell of its face, in K, KBi at 1.8 Å"], "other_endings": null, "bonding": "shortest distance across 2.64 Å (Bi–P, the film's atom first); contacts within 1.17 times their covalent radii and 0.7 Å of both atoms' shortest: Bi–P 2.8 per nm² at 2.64 Å, K–B 8.5 per nm² at 2.91–2.94 Å, K–P 22.5 per nm² at 3.16–3.26 Å", "structure": {"cell_A": [[6.402, 0.0, 0.0], [-3.201, 5.544, 0.0], [0.0, 0.0, 64.0]], "symbols": "P B B B B P P P P B B B B P P P P B B B B P P P P B B B B P P P P B B B B P P P P B B B B P P P P B B B B P P P P B B B B P P P P B B B B P P P K K Bi K K K Bi K K K Bi K K K Bi K K K Bi K", "substrate_atoms": 72, "positions_from_the_learned_potential_A": [[1.6, 4.63, 7.66], [0.17, 3.81, 9.04], [1.61, 0.94, 9.32], [3.04, 3.8, 9.04], [4.81, 0.74, 9.04], [3.22, 1.86, 9.52], [1.61, 4.62, 10.03], [-0.01, 1.87, 9.52], [-1.6, 4.62, 9.51], [1.59, 4.62, 11.89], [3.21, 1.87, 11.62], [-1.59, 4.61, 11.61], [-0.01, 1.84, 11.62], [-1.6, 2.77, 12.28], [-3.17, 5.54, 12.33], [1.6, 2.76, 12.33], [3.18, 0.03, 12.33], [0.0, 0.0, 14.28], [4.8, 2.77, 14.28], [3.2, 0.0, 14.28], [1.6, 2.77, 14.28], [0.0, 3.7, 14.94], [1.6, 0.92, 14.94], [3.2, 3.7, 14.94], [4.8, 0.92, 14.94], [1.6, 0.92, 16.9], [-0.0, 3.7, 16.9], [4.8, 0.92, 16.9], [3.2, 3.7, 16.9], [1.6, 4.62, 17.55], [3.2, 1.85, 17.55], [-1.6, 4.62, 17.55], [0.0, 1.85, 17.55], [3.2, 1.85, 19.51], [1.6, 4.62, 19.51], [-0.0, 1.85, 19.51], [-1.6, 4.62, 19.51], [0.0, 0.0, 20.16], [4.8, 2.77, 20.16], [3.2, 0.0, 20.16], [1.6, 2.77, 20.16], [-1.6, 2.77, 22.12], [-0.0, 0.0, 22.12], [1.6, 2.77, 22.12], [3.2, 0.0, 22.12], [1.6, 0.92, 22.78], [-0.0, 3.7, 22.78], [4.8, 0.92, 22.78], [3.2, 3.7, 22.78], [0.0, 3.7, 24.74], [1.6, 0.92, 24.74], [3.2, 3.7, 24.74], [4.8, 0.92, 24.74], [3.2, 1.85, 25.39], [1.6, 4.62, 25.39], [-0.0, 1.85, 25.39], [-1.6, 4.62, 25.39], [1.6, 4.62, 27.4], [3.2, 1.85, 27.25], [-1.61, 4.62, 27.39], [-0.01, 1.84, 27.4], [4.76, 2.75, 28.01], [3.2, 5.54, 28.05], [1.63, 2.74, 28.0], [3.19, 0.04, 28.0], [3.16, 5.52, 30.0], [4.13, 2.38, 29.84], [3.22, 0.77, 29.83], [2.28, 2.4, 29.83], [1.53, 0.88, 30.81], [3.18, 3.75, 30.9], [4.83, 0.88, 30.89], [1.61, 4.62, 56.34], [-1.59, 2.77, 54.53], [1.61, 0.93, 54.62], [1.61, 4.61, 52.72], [1.61, 0.92, 50.98], [-1.59, 2.77, 49.17], [1.61, 4.61, 49.17], [1.61, 0.92, 47.37], [1.61, 4.61, 45.62], [-1.59, 2.77, 43.81], [1.61, 0.92, 43.81], [1.61, 4.61, 42.01], [1.61, 0.92, 40.26], [-1.59, 2.77, 38.45], [1.61, 4.61, 38.45], [1.61, 0.92, 36.65], [1.62, 4.64, 34.36], [4.58, 2.64, 33.53], [1.51, 0.88, 33.42], [0.03, 3.71, 31.09]], "relaxed_positions_A": [[1.6, 4.63, 7.66], [0.17, 3.81, 9.04], [1.61, 0.94, 9.32], [3.04, 3.8, 9.04], [4.81, 0.74, 9.04], [3.22, 1.86, 9.52], [1.61, 4.62, 10.03], [-0.01, 1.87, 9.52], [-1.6, 4.62, 9.51], [1.59, 4.62, 11.89], [3.21, 1.87, 11.62], [-1.59, 4.61, 11.61], [-0.01, 1.84, 11.62], [-1.6, 2.77, 12.28], [-3.17, 5.54, 12.33], [1.6, 2.76, 12.33], [3.18, 0.03, 12.33], [0.0, 0.0, 14.28], [4.8, 2.77, 14.28], [3.2, 0.0, 14.28], [1.6, 2.77, 14.28], [0.0, 3.7, 14.94], [1.6, 0.92, 14.94], [3.2, 3.7, 14.94], [4.8, 0.92, 14.94], [1.6, 0.92, 16.9], [0.0, 3.7, 16.9], [4.8, 0.92, 16.9], [3.2, 3.7, 16.9], [1.6, 4.62, 17.55], [3.2, 1.85, 17.55], [-1.6, 4.62, 17.55], [0.0, 1.85, 17.55], [3.2, 1.85, 19.51], [1.6, 4.62, 19.51], [0.0, 1.85, 19.51], [-1.6, 4.62, 19.51], [0.0, 0.0, 20.16], [4.8, 2.77, 20.16], [3.2, 0.0, 20.16], [1.6, 2.77, 20.16], [-1.6, 2.77, 22.12], [0.0, 0.0, 22.12], [1.6, 2.77, 22.12], [3.2, 0.0, 22.12], [1.6, 0.92, 22.78], [0.0, 3.7, 22.78], [4.8, 0.92, 22.78], [3.2, 3.7, 22.78], [0.0, 3.7, 24.74], [1.6, 0.92, 24.74], [3.2, 3.7, 24.74], [4.8, 0.92, 24.74], [3.2, 1.85, 25.39], [1.6, 4.62, 25.39], [0.0, 1.85, 25.39], [-1.6, 4.62, 25.39], [1.6, 4.62, 27.4], [3.2, 1.85, 27.26], [-1.61, 4.62, 27.4], [-0.0, 1.84, 27.4], [4.76, 2.75, 28.03], [3.2, 5.54, 28.06], [1.64, 2.75, 28.01], [3.2, 0.05, 28.01], [3.16, 5.52, 30.01], [4.14, 2.39, 29.87], [3.22, 0.76, 29.85], [2.26, 2.41, 29.85], [1.53, 0.88, 30.8], [3.17, 3.76, 30.91], [4.84, 0.87, 30.91], [1.62, 4.63, 56.35], [-1.58, 2.79, 54.55], [1.61, 0.94, 54.63], [1.62, 4.62, 52.73], [1.62, 0.93, 50.99], [-1.58, 2.78, 49.19], [1.62, 4.63, 49.19], [1.62, 0.93, 47.38], [1.62, 4.62, 45.63], [-1.58, 2.78, 43.83], [1.62, 0.93, 43.83], [1.62, 4.62, 42.02], [1.62, 0.93, 40.27], [-1.58, 2.78, 38.47], [1.62, 4.63, 38.47], [1.62, 0.93, 36.66], [1.67, 4.66, 34.26], [4.58, 2.65, 33.59], [1.54, 0.89, 33.44], [0.02, 3.71, 31.16]], "largest_force_eV_per_A": 0.014}, "notes_on_the_results": {"warnings": ["Alone, the slab of BP has states deep in its gap, as a face that isn't fully reconstructed does. Its bare levels, the dipole and the work may therefore be far from a real surface's, and so may the line-up where the crystals hardly bond.", "Spin–orbit coupling may close or invert K₃Bi's gap, so its edges may be out by a few tenths of an eV.", "The joined cell has rearranged, moving an atom of K in K₃Bi by 1.9 Å, and another search could end elsewhere.", "The comparison with measurements had no search of the whole zone, and took every spin–orbit shift from r²SCAN, so it doesn't test how the edges of K₃Bi are found here."], "why_null": "Values of other_endings that aren't known to be sound are left out."}, "run_times": ["structure search with the learned potential PET-MAD and D3 (92 atoms): 277 s on 16 vCPUs (AMD EPYC).", "r²SCAN+rVV10 potentials and edges of a bulk crystal in our DFT code, 2 runs (2 to 8 atoms): 6 to 8 s each on 16 vCPUs (AMD EPYC, Intel Xeon).", "HSE06 band edges of a bulk crystal in our DFT code, 2 runs (2 to 8 atoms): 7 to 17 s each on 16 vCPUs (AMD EPYC, Intel Xeon).", "r²SCAN+rVV10 relaxation of a slab in our DFT code, 5 runs (20 to 92 atoms): 27 to 482 s each on 16 vCPUs (AMD EPYC, Intel Xeon).", "r²SCAN+rVV10 single point of a slab in our DFT code, 5 runs (20 to 92 atoms): 24 to 111 s each on 16 vCPUs (AMD EPYC, Intel Xeon).", "HSE06 band edges of BP, at listed points and over the zone, in our DFT code (2 atoms): 7 s on 16 vCPUs (AMD EPYC).", "HSE06 band edges of K₃Bi, at listed points and over the zone, in our DFT code (8 atoms): 13 s on 16 vCPUs (Intel Xeon).", "HSE06 band edges of K₃Bi over the zone, without and with spin–orbit coupling, each started from r²SCAN, in our DFT code (8 atoms): 55 s on 16 vCPUs (Intel Xeon)."]}